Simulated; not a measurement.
{"series": "Adsorption of NH3 on bare HfO₂", "what_changes": "its form and face", "about": "These values are gathered from the members' own records, and the series may have further members that aren't given here. A pair of members is compared in the methods that have both. The methods disagree on it if two put it in opposite orders, each by more than any stated margin, and it's otherwise too close to tell if one is within that margin. Signs are counted likewise. A percentage is null where the mean size is within the margin. Agreement between methods doesn't show that they're right.", "quantities": [{"quantity": "adsorption energy, in eV", "methods_and_checks": ["Plane-wave PAW DFT, with one adsorbate in a periodic slab's cell. A learned potential proposed the poses, r²SCAN+rVV10 relaxed the best, and the other functionals took its lowest structure, which they relaxed again on metals and left as it was elsewhere, so another form may be lower in them. Each value is for the lowest structure found in which the adsorbate stays whole, counted from the clean slab and the free adsorbate, and is negative for binding. A member that reacted in every start, or in effect in its lowest structure, is missing. Reactions weren't searched for and no barrier was calculated, so a member with no remark on a lower product may be only metastable too. Members can also differ in their cell, as each one's coverage shows, and unlike surfaces in their slab's thickness and in how fully they're ended."], "members": [{"member": "bare monoclinic HfO₂(-111)", "note": "0.8 per nm²; N bonded to the surface's Hf at 2.35 Å, hydrogen-bonded", "r²SCAN+rVV10": -1.43, "rev-vdW-DF2": -1.29, "RPBE-D3": -1.21, "HSE06-D3": -1.39, "ωB97M-V": -1.44}, {"member": "bare monoclinic HfO₂(001)", "note": "0.9 per nm²; N bonded to the surface's Hf at 2.35 Å, hydrogen-bonded; counted from a metastable form of the clean slab", "r²SCAN+rVV10": -1.64, "rev-vdW-DF2": -1.45, "RPBE-D3": -1.32, "HSE06-D3": -1.58, "ωB97M-V": -1.63}, {"member": "bare amorphous HfO₂", "note": "0.8 per nm²; N bonded to the surface's Hf at 2.31 Å, hydrogen-bonded; its class is unchecked against measurements", "r²SCAN+rVV10": -1.87, "rev-vdW-DF2": -1.72, "RPBE-D3": -1.61, "HSE06-D3": -1.85, "ωB97M-V": -1.89}], "agreement": {"margin": 0.05, "all methods": {"on_each_member's_sign": {"agree": 3, "disagree": 0}, "on_each_pair's_order": {"agree": 3, "disagree": 0}}, "rev-vdW-DF2 against r²SCAN+rVV10": {"on_each_member's_sign": {"agree": 3, "disagree": 0}, "on_each_pair's_order": {"agree": 3, "disagree": 0}, "mean_difference": 0.16, "mean_absolute_difference_as_percent_of_the_mean_size": 9.7, "mean_absolute_difference_in_changes_between_members_as_percent_of_their_mean_size": 11.4}, "RPBE-D3 against r²SCAN+rVV10": {"on_each_member's_sign": {"agree": 3, "disagree": 0}, "on_each_pair's_order": {"agree": 3, "disagree": 0}, "mean_difference": 0.267, "mean_absolute_difference_as_percent_of_the_mean_size": 16.2, "mean_absolute_difference_in_changes_between_members_as_percent_of_their_mean_size": 22.7}, "HSE06-D3 against r²SCAN+rVV10": {"on_each_member's_sign": {"agree": 3, "disagree": 0}, "on_each_pair's_order": {"agree": 3, "disagree": 0}, "mean_difference": 0.04, "mean_absolute_difference_as_percent_of_the_mean_size": 2.4, "mean_absolute_difference_in_changes_between_members_as_percent_of_their_mean_size": 9.1}, "ωB97M-V against r²SCAN+rVV10": {"on_each_member's_sign": {"agree": 3, "disagree": 0}, "on_each_pair's_order": {"agree": 3, "disagree": 0}, "mean_difference": -0.00667, "mean_absolute_difference_as_percent_of_the_mean_size": 0.8, "mean_absolute_difference_in_changes_between_members_as_percent_of_their_mean_size": 6.8}}}]}